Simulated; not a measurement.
{"formula": "FrSi(P2O7)F", "space_group": "P2_1", "property": "orbital make-up of the electronic states", "method": {"name": "r²SCAN, with Löwdin's projections of the states", "program": "our DFT code", "known_error": "In our tests on 61 crystals, our DFT code and VASP agreed within 0.05 eV on a centre and 1 point on a share nine times in ten, but another choice of orbitals often changes a share by 10 to 60% of itself, and typically moves a centre by 0.1 eV, or by 0.3 for an early metal's d and 0.7 for a metal's p."}, "notes": ["Our DFT code projects the states on free atoms' orbitals, made orthogonal by Löwdin's method, and our own script averages over energy, so counts and shares are approximate.", "A shell's centre is the mean energy of the middle 80% of its filled states, over all its element's atoms, and its marks are the means around their 10% and 90% points. Its count includes its share of the bonds, so a formally empty shell has one too.", "What a shell has below the lowest energy that is counted, as in the 2s bands of N, O and F, is left out, so its count can be short.", "Energies are from the valence-band top, and states are counted down to −12 eV. A shell may have gaps between its marks, so its centre is a mean and needn't be a level. Weight in a distant band can pull a mark far out, and the centre too.", "The shares of the highest filled and the lowest empty state are means over any states that are degenerate with them. Those within 0.3 eV can differ, since a flatter band nearby can outweigh that state.", "The values leave out spin–orbit coupling.", "The remaining notes are on the crystal's structure and ground state.", "Nearly all the compounds of Fr from which the hull is built are copies of like elements' compounds, so a missing competing phase is likelier than usual.", "The gap in r²SCAN is typically 20 to 30% too narrow, by our tests."], "caution": "Some of these results are doubtful; see the notes after them.", "structure": {"cell": {"a": 4.563, "b": 8.143, "c": 9.775, "beta": 99.4}, "sites": [["Fr", "2a", 0.1314, 0, 0.3876], ["Si", "2a", 0.3235, 0.1632, 0.8664], ["P", "2a", 0.1265, 0.8456, 0.9828], ["P", "2a", 0.2086, 0.4608, 0.2666], ["O", "2a", 0.0195, 0.1004, 0.7371], ["O", "2a", 0.0333, 0.3144, 0.1725], ["O", "2a", 0.0932, 0.3202, 0.9184], ["O", "2a", 0.2136, 0.0269, 0.9913], ["O", "2a", 0.3042, 0.3914, 0.4067], ["O", "2a", 0.3821, 0.7257, 1.0022], ["O", "2a", 0.4579, 0.5057, 0.187], ["F", "2a", 0.4262, 0.2951, 0.7526]], "relaxed_in": "r²SCAN", "starting_structure": "a guess, made by putting other elements into another crystal's structure, with its cell estimated from like compounds, by learned potentials and a fit to DFT's volumes"}, "values": {"filled_shells": {"Si 3p": {"electrons_per_atom": 0.9, "centre_eV": -6.89, "lower_mark_eV": -9.2, "upper_mark_eV": -3.9}, "P 3p": {"electrons_per_atom": 1.1, "centre_eV": -5.82, "lower_mark_eV": -9.1, "upper_mark_eV": -2.2}, "O 2p": {"electrons_per_atom": 5.1, "centre_eV": -3.23, "lower_mark_eV": -7.9, "upper_mark_eV": -0.7}, "F 2p": {"electrons_per_atom": 5.7, "centre_eV": -3.4, "lower_mark_eV": -5.7, "upper_mark_eV": -1.8}}, "shares_within_0.3_eV_of_the_valence_band_top_percent": {"O 2p": 97, "the rest": 2}, "shares_within_0.3_eV_of_the_conduction_band_bottom_percent": {"O 2p": 2, "the rest": 97}, "shares_of_the_highest_filled_state_percent": {"O 2p": 98, "the rest": 1}, "shares_of_the_lowest_empty_state_percent": {"O 2p": 1, "the rest": 99}}, "ground_state": {"method": "r²SCAN", "program": "our DFT code", "energy_above_hull_meV_per_atom": 0, "magnetic_order": "none"}, "notes_on_the_results": {"notes": ["The rest of the states lies in shells that aren't named, such as most elements' outer s, or in no orbital, as between the atoms. At the conduction-band bottom it is so large that the named shells are a poor description. Most metals' empty p shells aren't projected on, so their neighbours' counts and shares take in part of that weight."]}, "run_times": {"this_property": ["Our DFT code, r²SCAN single point with density of states (24 atoms, 54 k-points, 504-point k-mesh for the density of states): 2.1 min on 16 vCPUs (Intel Xeon)."]}}